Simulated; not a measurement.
{"formula": "GeAsTe3", "space_group": "P-31m", "property": "band gap", "method": {"name": "HSE06, without phonons or spin–orbit coupling, but for the values that name the coupling", "program": "dft"}, "notes": ["HSE06's band edges were sought on its k-mesh, at points where the ground state's bands lie at or near their edges, and where its own levels pointed to a narrower gap. So a place that symmetry doesn't fix is usually taken from those bands, and is only rough.", "The change that spin–orbit coupling makes to the gap is from HSE06 made self-consistent with it.", "In our tests on 16 gaps under 4 eV, HSE06 with the coupling was 0.2 eV narrower than measured on average, and it can be 1 eV narrower in an ionic crystal.", "Coordinates of k are in the reciprocal axes of the conventional cell."], "structure": {"cell": {"a": 7.033, "c": 7.112}, "sites": [["Ge", "2e", 0, 0, 0.1668], ["As", "2c", "1/3", "2/3", 0], ["Te", "6k", 0.355, 0, 0.2624]], "relaxed_in": "r²SCAN+rVV10", "starting_structure": "a guess, made by putting other elements into another crystal's structure, and relaxing or resizing it with learned potentials"}, "values": {"band_gap_eV": 0.66, "gap_type": "indirect", "valence_top_at": "near k = (0.09, 0.09, 0.44)", "conduction_bottom_at": "A", "least_direct_gap_eV": 0.8, "least_direct_gap_at": "A", "band_gap_with_spin_orbit_eV": 0.53, "least_direct_gap_with_spin_orbit_eV": 0.58}, "ground_state": {"method": "r²SCAN+rVV10", "program": "dft", "energy_above_hull_meV_per_atom": 15, "band_gap_eV": 0.42, "band_gap_with_spin_orbit_eV": 0.33, "magnetic_order": "none"}, "notes_on_the_results": {"notes": ["At their nearest, the two edges' k-points lie 0.17 Å⁻¹ apart."], "on_the_method": {"known_error": "In our tests on 27 semiconductors to which it gave under 1 eV, HSE06 missed the measured gap by 0.2 eV on average."}}, "run_times": {"this_property": ["HSE06 single point with band energies, 2 runs (10 atoms): 21 s (3×3×3 k-mesh, bands at 2 k-points) and 39 s (4×4×4 k-mesh, bands at 4 k-points) on 16 vCPUs (AMD EPYC).", "HSE06+SOC single point with band energies (10 atoms, 3×3×3 k-mesh, bands at 2 k-points): 89 s on 32 vCPUs (AMD EPYC).", "Together these used 63 vCPU-minutes."]}}